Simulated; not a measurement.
{"formula": "BaV2P2", "space_group": "I4/mmm", "property": "magnetocrystalline anisotropy and orbital moments", "method": {"name": "r²SCAN with spin–orbit coupling, in the projected form, by second variation, summed by tetrahedra", "program": "dft", "known_error": "On 20 ferromagnetic metals in our tests, given their measured structures and orders, it had the measured easy direction for 16 and the anisotropy constant within a factor of two for 10, but another order can reverse its sign. r²SCAN has no unique form for spins that can tilt. On 60 random magnets with small cells, in the DFT code but with smearing, older PAW data and coarser k-meshes, the spin–orbit part in its multicollinear form, which we trust less, differed from the projected form's by a median of 21%, and had the other sign for 6. In the projected form, second variation came within 10% of self-consistent runs for 56 of the 58 of those that had both."}, "notes": ["In the calculated order, spins are opposed in half of the V–V pairs at 2.72 Å and in all at 3.85 Å. The real crystal's pattern can be another.", "The anisotropy is for 0 K, and includes the dipolar energy. We haven't tested the orbital moments against measurements."], "caution": "The crystal's structure or ground state is in some doubt; see the notes after the results.", "structure": {"cell": {"a": 3.85, "c": 13.638}, "sites": [["Ba", "2a", 0, 0, 0], ["V", "4d", 0, 0.5, 0.25], ["P", "4e", 0, 0, 0.3558]], "relaxed_in": "r²SCAN", "starting_structure": "a guess, made by putting other elements into another crystal's structure, and relaxing or resizing it with learned potentials"}, "values": {"anisotropy_constant_MJ_per_m3": 0.2, "anisotropy_energy_meV_per_magnetic_atom": 0.064, "easy_axis": "[1 −1 0]", "hard_axis": "[110]", "direction_is_clear_of_the_k_point_error": true, "orbital_moments_μB": {"spins along [1 −1 0]": {"V": -0.017}, "spins along c": {"V": -0.009}}}, "ground_state": {"method": "r²SCAN", "program": "dft", "energy_above_hull_meV_per_atom": 25, "magnetic_order": "antiferromagnetic"}, "notes_on_the_results": {"notes": ["Spin–orbit coupling is added to the collinear state by second variation. In r²SCAN the spin moments within atomic spheres are V ±0.97 μB.", "The easiest direction is [1 −1 0]. Spins along c cost 0.064 meV per magnetic atom more, and along [110], the hardest, 0.089. The barrier between the first two is K = 0.202 MJ/m³, to within about 0.001 from the k-points and how they are summed. The order has less symmetry than the crystal, and this is for the domain whose spins are reversed by the shortest step along [1 −1 1] and kept by that along [111].", "In meV per magnetic atom, the energy along c less that along [1 −1 0] is made of +0.057 from spin–orbit coupling in second variation with smearing, +0.000 from removing the smearing and +0.006 from the dipolar fields between the atoms (without a sample's shape). Half the change in each element's spin–orbit energy is Ba +0.006, V +0.053, P −0.002. That splits what two elements cause together equally between them, and would add up to the first part if second order were exact.", "Orbital moments are means over a site's atoms, projected on orthogonalised (Löwdin) atomic orbitals, in second variation, and positive where parallel to the atom's spin.", "The dipolar part is summed over the spin density of the run without spin–orbit coupling. It leaves out each atom's field on itself, taking an atom to be all the points that lie nearest to it. With touching spheres as the atoms, it would be +0.005 meV per magnetic atom, in place of +0.006.", "In its projected form, r²SCAN sees the spin density only along the direction that is being tested, so a tilt of the spins away from that direction has no exchange field.", "The finest k-mesh has 2,048 points. The directions' energies are summed on it by tetrahedra, which have no smearing but converge more slowly with the k-mesh. The density, the spin and orbital moments and the elements' shares have a Gaussian smearing of 0.1 eV. The PAW data and the cutoff, of 429 eV, are the defaults of the DFT code.", "The remaining notes are on the crystal's structure and ground state.", "Only some starts reach its moments, and DFT often gives such a metal moments that the real one lacks, so this one's may not be real.", "In its magnetic order, a distortion strains the crystal by up to 0.3%, which is averaged out in the structure that is given."]}, "run_times": {"this_property": ["r²SCAN single point (10 atoms, 256 k-points, spin-polarised): 23 s on 4 vCPUs (Intel Xeon).", "NumPy and SciPy, dipolar sum over the spin density: 5 s on 4 vCPUs (Intel Xeon).", "r²SCAN single point with force-theorem magnetic anisotropy, continued from the converged state, 2 runs (10 atoms, 256 k-points, spin-polarised): 1.7 min and 6.5 min (2,048-point k-mesh for the non-self-consistent bands) on 4 vCPUs (Intel Xeon).", "Together these used 35 vCPU-minutes."]}}